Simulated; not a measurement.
{"film": "amorphous In–Ga–Zn oxide (In:Ga:Zn = 3:1:2)", "defect": "one added F", "series": "Added F atoms in amorphous In–Ga–Zn oxide (In:Ga:Zn = 3:1:2), from site to site", "method": "Plane-wave PAW DFT in our DFT code, at the one k-point (¼, ¼, ¼) and at the film's own fixed lattice. r²SCAN found the structures, with the middle of a smooth cutoff at 330 eV in the searches and then at 540 eV. HSE06, DD-PBE0 and HISS are single points at those structures, at 510 eV. DD-PBE0 has 1/ε∞ = 0.26 of exact exchange, by the film's calculated ε∞, and HISS is a double range-separated hybrid. An even number of electrons was relaxed without spin, and then tested for a lower magnetic state in r²SCAN, but not in the hybrids. \"HSE06, relaxed\" is no single point, but has each structure converged again in HSE06. At each charge DFT relaxed starting structures about the site. Where a first round of those gave a form of the wanted sort, with an even number of electrons, a learned potential proposed more. The lowest form of that sort was taken, which needn't be the lowest in the cell. Where hops were searched, it then settled, step by step, into any lower minimum that it reaches with its charge kept, either over less than 0.2 eV or, if that minimum is no hop away, by a way no higher than its lowest hop. The film wasn't annealed about it. Only the ion F⁻ was searched, between the film's atoms or in the place of an O that it pushes out. The first starts lay within about 3.5 Å of the chosen O, and were followed wherever they relaxed to. A hop moves the defect by over 1.5 Å, or changes which anions are bonded to each other. It keeps its charge all the way, and in r²SCAN has a barrier back of at least 0.15 eV. Ways on which the charge leaves for a band weren't aimed at, and don't count. A move of under 2.5 Å counts only if the ion both loses a metal and gains one. Changing places with an O was hardly searched. A hop may only cross the void that it's in, and leaving that can take several times as much, so the lowest doesn't show how mobile it is. A hop's barrier is r²SCAN's highest saddle over the start, with no zero-point energy or correction for images. Where it has several, those within 0.1 eV of that one were tested too, and some lower ones, as where its prefactor is large. Its rate adds the waiting time over any of them that lengthens the wait by a quarter or more in some method. An untested one may still be the slowest. A rate is along that one way, and counts no time in any minimum but the start. A hop's end may fall further. A single hop may be undone, so these aren't the activation energies of diffusion. Climbing-image nudged elastic bands (NEBs) ran towards the likeliest neighbouring minima. A saddle was sought at each hump, and any that converged was relaxed down both sides, until saddles, or NEBs with no hump, joined the two ends, or a few rounds had run. The lowest hops found are given, with each sort of end in turn. Rates are from harmonic transition-state theory with quantum modes and no thermal expansion, times Skodje and Truhlar's tunnelling factor for a parabolic barrier. A prefactor is one saddle's rate divided by exp(−barrier/kT), so it includes the zero-point energy, which the barrier leaves out. Every method's rate has r²SCAN's prefactor, in which any other mode within 15 cm⁻¹ of zero counts as 15. The modes are the whole cell's, at the lower cutoff. Structures and charges are r²SCAN's. A way that was still unjoined after a few rounds of NEBs was dropped, unless those put it under every joined hop, in which case more were run. In, Ga and Zn count as bonded to O, F or N within 2.65, 2.35 and 2.5 Å, and to Cl within 0.35 more. Two anions are bonded within 2.1 Å, or 2.3 with Cl. A metal's count of O leaves out an added O₂. Its bond to O is broken or made if it passes that length by 0.15 Å on both sides.", "film's_making": "The film is modelled by 7 cubic, periodic and stoichiometric cells of 168 atoms, with no surface and no hydrogen of their own. A learned potential cooled each from a melt, at 10 K/ps from 1,900 to 700 K, at no pressure. 1 more of this film's cells was dropped for beginning to crystallise. r²SCAN relaxed the cells to zero pressure, though a cube keeps a shear stress of about 1 GPa, and aged them: it put a vacancy (neutral, and +2) or a proton at each O, or a hydride beside each metal atom, relaxed, undid that and relaxed again, and kept any form that was over 0.04 eV lower with no O–O or metal–metal bond. A wider search can still find lower ones. A sputtered or ALD film isn't made so, and its structure may differ.", "known_errors": "At 14 sites of seven such defects in two compositions, r²SCAN's search was repeated with about twice the starts and paths. Two, of F and Cl in an O's place, found lower starts and hadn't ended. Of the others' 14 lowest barriers, eight stayed within 0.05 eV, and six fell, by 3 to 23%, so a lower hop is often missed. Converged again in cells four times as large, in r²SCAN at the lower cutoff, 13 barriers moved by 0.06 eV (root mean square; 4% of their mean), and one of them by about 20%. Another, which moves 26 atoms, didn't converge there. At the same structures, 94 r²SCAN barriers, none of them O₂'s, differed in VASP by 0.05 eV (root mean square; 4% of their mean), and the oxide ion's by 9%. Against the RPA at the same structures, 131 barriers of F, Cl, N₂ and the oxide ion differed by 8% in r²SCAN, 4% in HSE06, 5% in DD-PBE0 and 14% in HISS (root mean squares, over their mean of 1.3 eV). These defects' prefactors weren't tested, and nor was the harmonic approximation.", "lab_check": "We know of no measured barrier or rate that is surely this defect's, so these values are unchecked.", "cell": {"atoms": "In36 Ga12 Zn24 O96", "side_Å": 13.01, "film's_density_g/cm³": 6.19}, "site": "cell 5, site 86, an O that was chosen at random, apart from its cell's others", "charges": [{"charge": "−1", "start": {"it_is": "a fluoride ion", "its_anions": [{"atom": "F", "its_metals_(and_how_many_O_each_has)": "Ga at 2.22 Å (4 O), In at 2.28 Å (5 O), In at 2.44 Å (5 O)", "Bader_charge_e": -0.82}]}, "search": "21 relaxations at neighbouring places, 22 NEBs and 25 saddles, some of which may be the same", "hops": [{"hop": "F moves to another place", "its_move_Å": 2.6, "its_metals": {"kept": "In", "lost": "InGa", "gained": "InZn"}, "saddles_on_the_way": 1, "film's_change": {"furthest_move": "F by 2.60 Å", "move_over_0.5_Å": "1 F, 8 O, 2 Zn, 1 In and 1 Ga", "bonds_broken": "5 In–O and 3 Zn–O", "bonds_made": "2 In–O and 2 Zn–O"}, "saddle": {"its_unstable_mode_moves_most": "O", "its_anions": [{"atom": "F", "its_metals_(and_how_many_O_each_has)": "In at 2.29 Å (5 O), In at 2.30 Å (4 O)", "Bader_charge_e": -0.82}], "moving_O's_metals": "Ga at 1.79 Å (4 O), Zn at 1.94 Å (4 O), Zn at 2.37 Å (5 O)", "atoms_within_3.5_Å_of_the_moving_O_xyz": "O 0.00 0.00 0.00; Ga 0.41 1.66 0.51; Zn 0.20 -1.32 -1.40; Zn -1.67 -1.45 0.85; O -0.16 -2.56 0.04; O -2.67 0.13 0.73; O -1.06 2.60 -0.38; F 0.95 0.04 2.67; In 1.12 -2.05 1.73; In -2.50 1.06 -1.07; O 2.23 2.16 0.32; O 2.04 -1.05 -2.13; O 0.11 2.48 2.15; O -0.48 -0.94 -3.17", "imaginary_wavenumber_cm⁻¹": 128}, "end": {"it_is": "a fluoride ion", "its_anions": [{"atom": "F", "its_metals_(and_how_many_O_each_has)": "Zn at 2.25 Å (4 O), In at 2.32 Å (4 O), In at 2.33 Å (6 O)", "Bader_charge_e": -0.82}]}, "end_over_the_start_eV": {"r²SCAN": 1.0, "HSE06": 1.02, "DD-PBE0": 1.04, "HISS": 1.22, "HSE06, relaxed": 1.03}, "barrier_eV": {"r²SCAN": 1.4, "HSE06": 1.42, "DD-PBE0": 1.43, "HISS": 1.6, "HSE06, relaxed": 1.42}, "barrier's_range_across_methods": {"eV": 0.2, "percent_of_their_mean": 14}, "zero-point_change_eV": -0.06, "rates": {"100 °C": {"prefactor_THz": 1000.0, "log10_of_the_rate_per_second": {"r²SCAN": -3.9, "HSE06": -4.1, "DD-PBE0": -4.4, "HISS": -6.6, "HSE06, relaxed": -4.2}, "range_in_decades": 2.7}, "250 °C": {"prefactor_THz": 850.0, "log10_of_the_rate_per_second": {"r²SCAN": 1.4, "HSE06": 1.3, "DD-PBE0": 1.1, "HISS": -0.5, "HSE06, relaxed": 1.2}, "range_in_decades": 1.9}, "400 °C": {"prefactor_THz": 780.0, "log10_of_the_rate_per_second": {"r²SCAN": 4.4, "HSE06": 4.3, "DD-PBE0": 4.2, "HISS": 2.9, "HSE06, relaxed": 4.2}, "range_in_decades": 1.5}}, "notes": ["Much of the cell rearranges on the way, so its barrier and prefactor may depend strongly on the cell's size."]}, {"hop": "F moves to another place", "its_move_Å": 4.27, "its_metals": {"kept": "none", "lost": "In2Ga", "gained": "In2Zn"}, "saddles_on_the_way": 2, "film's_change": {"furthest_move": "F by 4.27 Å", "move_over_0.5_Å": "1 F, 3 O and 1 Zn", "bonds_broken": "2 In–O and 1 Zn–O", "bonds_made": "1 In–O"}, "saddle": {"its_unstable_mode_moves_most": "F", "its_anions": [{"atom": "F", "its_metals_(and_how_many_O_each_has)": "Zn at 1.94 Å (3 O), In at 2.19 Å (5 O)", "Bader_charge_e": -0.8}], "atoms_within_3.5_Å_of_the_moving_F_xyz": "F 0.00 0.00 0.00; Zn 1.58 -0.52 1.00; In -0.70 1.02 -1.82; O -2.10 1.07 -0.14; O 0.59 -0.70 -2.36; O 0.49 -0.34 2.51; In -1.44 0.29 2.24; O 1.56 -2.29 0.19; O 2.90 0.52 0.09; In 0.22 -2.61 -1.46; Ga -3.21 -0.43 -0.12; O -2.47 -2.06 -0.44; O 0.78 2.52 -2.19", "imaginary_wavenumber_cm⁻¹": 99}, "end": {"it_is": "a fluoride ion", "its_anions": [{"atom": "F", "its_metals_(and_how_many_O_each_has)": "Zn at 2.00 Å (3 O), In at 2.35 Å (4 O), In at 2.37 Å (5 O)", "Bader_charge_e": -0.8}]}, "end_over_the_start_eV": {"r²SCAN": 0.42, "HSE06": 0.45, "DD-PBE0": 0.46, "HISS": 0.54, "HSE06, relaxed": 0.39}, "barrier_eV": {"r²SCAN": 1.41, "HSE06": 1.38, "DD-PBE0": 1.38, "HISS": 1.37, "HSE06, relaxed": 1.32}, "barrier's_range_across_methods": {"eV": 0.08, "percent_of_their_mean": 6}, "zero-point_change_eV": 0.02, "rates": {"100 °C": {"prefactor_THz": 10.0, "log10_of_the_rate_per_second": {"r²SCAN": -6.0, "HSE06": -5.6, "DD-PBE0": -5.6, "HISS": -5.5, "HSE06, relaxed": -4.9}, "range_in_decades": 1.1}, "250 °C": {"prefactor_THz": 12.0, "log10_of_the_rate_per_second": {"r²SCAN": -0.5, "HSE06": -0.2, "DD-PBE0": -0.2, "HISS": -0.1, "HSE06, relaxed": 0.3}, "range_in_decades": 0.8}, "400 °C": {"prefactor_THz": 12.0, "log10_of_the_rate_per_second": {"r²SCAN": 2.6, "HSE06": 2.8, "DD-PBE0": 2.8, "HISS": 2.8, "HSE06, relaxed": 3.2}, "range_in_decades": 0.6}}}], "barriers_of_the_other_hops_that_were_found,_in_r²SCAN_at_the_lower_cutoff_eV": [1.91, 1.99]}], "note_on_the_runs": "A run of rough relaxations has up to four, with the time of all and the steps of the longest.", "run_times": ["rough r²SCAN relaxations of a search, in our DFT code, 6 runs (169 atoms): 227 to 923 s each on 4 vCPUs (AMD EPYC, AMD EPYC 9755, Intel Xeon).", "rough r²SCAN bands, with their saddles and descents, in our DFT code, 22 runs (169 atoms): 310 to 8,485 s each on 4 vCPUs (AMD EPYC, AMD EPYC 9755, Intel Xeon).", "r²SCAN saddle search and single point, in our DFT code, 2 runs (169 atoms): 218 to 219 s each on 8 vCPUs (AMD EPYC).", "single points in HSE06, DD-PBE0, HISS, with the search for lower states, in our DFT code, 4 runs (169 atoms): 39 to 42 s each on one H100.", "HSE06 saddle search and single point, in our DFT code, 2 runs (169 atoms): 34 to 39 s each on one H100.", "r²SCAN relaxation and single point, in our DFT code, 2 runs (169 atoms): 198 to 428 s each on 8 vCPUs (AMD EPYC, Intel Xeon).", "HSE06 relaxation and single point, in our DFT code, 2 runs (169 atoms): 23 to 24 s each on one H100.", "the whole cell's rough r²SCAN force constants, by finite differences, in our DFT code, 3 runs (169 atoms): 197 to 222 s each on one H100."]}